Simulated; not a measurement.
{"formula": "Y6Ru5Pd", "space_group": "Immm", "property": "Bader charges", "method": {"name": "r²SCAN, with Bader's analysis of the density", "program": "our DFT code", "known_error": "In our tests on over 100 crystals, our DFT code's and VASP's mean charges of an element differed by 0.01 e in the median, and by about 0.3 e at most, in perchlorates, where our DFT code's match a calculation with all the electrons."}, "notes": ["A Bader charge is not an oxidation state: in a salt it's usually smaller, and in an alloy it also counts how the atoms share the space.", "Our own script averages the atoms' charges, and gives any maximum of the density on a bond between two like atoms of a non-metal or metalloid to those atoms.", "Electrons between the atoms, as in an electride, count as an atom's unless the density has a maximum there."], "values": {"mean_charges_e": {"Y": 1.53, "Ru": -1.55, "Pd": -1.39}, "mean_basin_volumes_Å3": {"Y": 14.5, "Ru": 25.2, "Pd": 24.6}}, "structure": {"cell": {"a": 4.818, "b": 6.83, "c": 14.421}, "sites": [["Y", "4g", 0, 0.244, 0], ["Y", "8l", 0, 0.2532, 0.3311], ["Ru", "2b", 0, 0.5, 0.5], ["Ru", "4i", 0, 0, 0.1658], ["Ru", "4j", 0.5, 0, 0.3337], ["Pd", "2c", 0.5, 0.5, 0]], "relaxed_in": "r²SCAN", "starting_structure": "a guess, made by putting other elements into a known structure and scaling its cell"}, "ground_state": {"method": "r²SCAN", "program": "our DFT code", "energy_above_hull_meV_per_atom": 22, "magnetic_order": "none"}, "run_times": {"this_property": ["Our DFT code, r²SCAN single point with Bader charges (12 atoms, 432 k-points): 12 s on 16 vCPUs (AMD EPYC)."]}}